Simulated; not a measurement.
{"formula": "YSiTe3", "space_group": "P-31m", "property": "effective masses", "method": {"name": "r²SCAN+rVV10 without spin–orbit coupling or phonons, as the bare bands' conductivity masses, averaged over each edge's carriers at 300 K", "program": "The DFT code and BoltzTraP2 26.3.1", "known_error": "In our tests against HSE06 with spin–orbit coupling, r²SCAN's mean masses were 8% off for the electrons of 12 semiconductors and 13% off for the holes of nine, which were mostly too light."}, "notes": ["A carrier's mass is the harmonic mean over directions.", "The distance to the next band is the least at one k-point, among the states within 0.1 eV of the edge.", "Spin–orbit coupling on its heavy atoms can change the masses markedly.", "Spin–orbit coupling splits a degenerate valence top, and can make the holes' density-of-states mass lighter.", "Coordinates of k are in the reciprocal axes of the conventional cell.", "The remaining notes are on the crystal's structure and ground state.", "Without spin–orbit coupling, a narrow gap in r²SCAN+rVV10 of a compound of Sb, Te, Hg or Tl can be too wide as well as too narrow.", "With spin–orbit coupling a gap in r²SCAN+rVV10 is usually too narrow, so it needn't be nearer the real one than the gap without."], "caution": "The crystal's structure or ground state is in some doubt; see the notes after the results.", "structure": {"cell": {"a": 7.253, "c": 7.291}, "sites": [["Y", "2c", "1/3", "2/3", 0], ["Si", "2e", 0, 0, 0.1581], ["Te", "6k", 0.3307, 0, 0.2649]], "relaxed_in": "r²SCAN+rVV10", "starting_structure": "a guess, made by putting other elements into another crystal's structure, and relaxing or resizing it with learned potentials"}, "values": {"electron_mass_mₑ": 0.49, "electron_masses_by_direction_mₑ": {"in the ab plane": 0.35, "along c": 2.4}, "electron_density_of_states_mass_mₑ": 0.97, "effective_density_of_conduction_states_at_300_K_per_cm3": 2.4e+19, "conduction_bottom_at": "near k = (0.67, −0.33, 0.07)", "distance_to_the_next_conduction_band_eV": 0.89, "hole_mass_mₑ": 0.78, "hole_masses_by_direction_mₑ": {"in the ab plane": 0.91, "along c": 0.6}, "hole_density_of_states_mass_mₑ": 2.7, "effective_density_of_valence_states_at_300_K_per_cm3": 1.1e+20, "valence_top_at": "Γ", "distance_to_the_next_valence_band_eV": 0.0}, "ground_state": {"method": "r²SCAN+rVV10", "program": "dft", "energy_above_hull_meV_per_atom": 7, "magnetic_order": "none"}, "notes_on_the_results": {"notes": ["Two bands meet at the valence top.", "The remaining notes are on the crystal's structure and ground state.", "The crystal lies 7 meV per atom above another structure of this formula, one from our own calculations in space group P-1."]}, "run_times": {"this_property": ["r²SCAN+rVV10 single point with band energies, 2 runs (10 atoms, 4×4×4 k-mesh): 11 s (bands at 1 k-point) and 15 s (bands at 33 k-points) on 4 vCPUs (AMD EPYC).", "r²SCAN+rVV10 single point with band energies, 5 runs (10 atoms, 4×4×4 k-mesh): from 13 s (bands at 251 k-points) to 21 s (bands at 257 k-points) on 16 vCPUs (AMD EPYC), summing to 85 s.", "BoltzTraP2, band interpolation and Boltzmann transport (10 atoms, 4 bands, 692 irreducible k-points): 12 s on 4 vCPUs (AMD EPYC).", "Together these used 25 vCPU-minutes."]}}